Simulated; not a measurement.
{"formula": "Sr3Ni", "space_group": "Pnma", "property": "plasma frequency and Fermi velocity", "method": {"name": "r²SCAN", "program": "The DFT code and BoltzTraP2 26.3.1", "known_error": "In our tests on 28 metals, its plasma frequencies missed the measured ones by 13% in the median and were mostly too high, most of all in the magnets Fe and FeSn, at 1.7 and 2.6 times the measured."}, "notes": ["BoltzTraP2 interpolated the bands from 2916 irreducible k-points. The sums over the Fermi surface are at 300 K, without spin–orbit coupling. The plasma frequency is Drude's, unscreened. All electrons are taken to have one mean free path λ, which isn't calculated. Correlations that make electrons heavier are left out."], "values": {"plasma_frequency_eV": 1.78, "rms_fermi_velocity_1e5_m_per_s": 2.79, "resistivity_times_mean_free_path_1e-16_ohm_m2": 46.7, "lowest_plasma_frequency_eV": 1.35, "highest_plasma_frequency_eV": 2.23, "resistivity_times_mean_free_path_along_best_axis_1e-16_ohm_m2": 31.1, "resistivity_times_mean_free_path_along_worst_axis_1e-16_ohm_m2": 69.6}, "structure": {"cell": {"a": 7.985, "b": 10.729, "c": 7.138}, "sites": [["Sr", "4c", 0.0536, 0.25, 0.1626], ["Sr", "8d", 0.1663, 0.0756, 0.6749], ["Ni", "4c", 0.3797, 0.25, 0.9543]], "relaxed_in": "r²SCAN", "starting_structure": "a guess, made by putting other elements into another crystal's structure, and relaxing or resizing it with learned potentials"}, "ground_state": {"method": "r²SCAN", "program": "dft", "energy_above_hull_meV_per_atom": 107, "magnetic_order": "none"}, "notes_on_the_results": {"notes": ["The plasma frequency is 2.23 eV along c, 1.66 along a and 1.35 along b, with a root mean square of 1.78. On their own k-mesh, these sums have 0.60 states per eV and atom at the Fermi level.", "The resistivity times λ is 31.1 × 10⁻¹⁶ Ω m² along c, 56.5 along a and 69.6 along b, with a harmonic mean of 46.7."]}, "run_times": {"this_property": ["r²SCAN single point with band energies, 13 runs (16 atoms, 72 k-points): from 7 s (bands at 30 k-points) to 4.2 min (bands at 972 k-points) on 16 vCPUs, summing to 15 min.", "BoltzTraP2, band interpolation and Boltzmann transport, 6 runs (16 atoms, 9 bands): from 2 s (30 irreducible k-points) to 49 s (2,916 irreducible k-points) on 4 vCPUs (AMD EPYC), summing to 65 s.", "Together these used 4.0 vCPU-hours."]}}